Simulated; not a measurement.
{"formula": "CuPt2F12", "space_group": "P-1", "property": "phonon spectrum", "method": {"name": "harmonic phonons by finite displacements in r²SCAN+rVV10", "program": "The DFT code for the forces and phonopy 4.13 for the interpolation, with our own scripts for the force constants and sums", "known_error": "In our tests on crystals that r²SCAN makes magnetic metals, the highest optical frequency at Γ, without any longitudinal shift, was typically 4% from the measured one and at worst 19% (12 crystals), but it gave a stable ferromagnet (hcp Co) a large imaginary mode in two programs."}, "notes": ["The force constants are from frozen waves at 8 distinct wavevectors, on a superlattice that is at least 9 Å across. The softest waves were calculated again with more k-points.", "The electrons are smeared by 0.15 eV, which weakens any anomaly that comes from the Fermi surface.", "The sums over the modes are given whether or not the crystal survives to each temperature, and leave out anharmonicity, thermal expansion, the electrons' part and the spins' part.", "The k-points can move a metal's low modes far: in our tests a denser mesh raised one by half in one metal, and made a large imaginary one real in another.", "The spectrum is that of this magnetic state, and weak moments that the real metal lacks could hide an instability.", "An instability that the Fermi surface causes between the calculated wavevectors could be missed, as could a weak one to a uniform strain.", "The Debye temperature is that of a Debye spectrum with the same mean frequency, and can lie far from the usual one, which rests on the sound waves.", "The dispersion's lines are in the reciprocal axes of the conventional cell, and run from Γ up to the wave that doubles the primitive cell. A point with * is interpolated, which is least sure for the lowest branches, and can make a real mode imaginary. On a superlattice under 10 Å across, a low mode with * can be off by half or more, as one was in our test of HfVGe.", "Wavevectors q are in the reciprocal axes of the conventional cell.", "The values leave out spin–orbit coupling.", "The remaining notes are on the crystal's structure and ground state.", "Without a U, r²SCAN+rVV10 can turn an insulating oxide or halide with moments into a metal.", "r²SCAN+rVV10 can give a metal moments that are too large, or that the real one lacks, and can choose the wrong order."], "caution": "Some of these results are doubtful; see the notes after them.", "structure": {"cell": {"a": 4.842, "b": 5.283, "c": 8.258, "alpha": 73.67, "beta": 89.55, "gamma": 63.22}, "sites": [["Cu", "1a", 0, 0, 0], ["Pt", "2i", 0.2518, 0.5052, 0.7479], ["F", "2i", 0.0394, 0.2511, 0.4465], ["F", "2i", 0.0355, 0.2492, 0.1231], ["F", "2i", 0.0439, 0.2502, 0.794], ["F", "2i", 0.4468, 0.7469, 0.7033], ["F", "2i", 0.4561, 0.7505, 0.0418], ["F", "2i", 0.4812, 0.7404, 0.3693]], "relaxed_in": "r²SCAN+rVV10", "starting_structure": "a guess, made by putting other elements into another crystal's structure, and relaxing or resizing it with learned potentials"}, "values": {"has_imaginary_modes": false, "highest_frequency_cm-1": 679, "optical_frequencies_at_gamma_cm-1": [70, 75, 94, 108, 124, 133, 139, 145, 179, 184, 206, 212, 215, 219, 230, 230, 234, 239, 250, 253, 254, 259, 261, 267, 287, 325, 352, 375, 388, 404, 462, 471, 524, 528, 534, 536, 646, 647, 652, 657, 659, 679], "frequencies_at_zone_boundary_cm-1": {"q = (0, 0, 1/2)": [27, 30, 48, 60, 62, 75, 122, 132, 134, 136, 144, 175, 181, 206, 215, 218, 220, 222, 225, 232, 243, 244, 246, 256, 264, 267, 268, 287, 323, 352, 375, 388, 404, 459, 472, 523, 530, 535, 537, 646, 648, 650, 656, 660, 679], "q = (0, 1/2, 1/2)": [52, 63, 70, 73, 77, 92, 123, 126, 127, 135, 148, 160, 182, 188, 198, 206, 216, 226, 229, 232, 236, 239, 250, 251, 264, 272, 282, 303, 318, 343, 373, 398, 405, 466, 472, 517, 530, 533, 538, 646, 654, 654, 656, 666, 675], "q = (1/2, 0, 0)": [55, 63, 72, 79, 80, 84, 123, 127, 132, 134, 135, 149, 176, 192, 201, 211, 217, 222, 223, 230, 236, 249, 251, 259, 270, 276, 277, 301, 311, 352, 379, 389, 406, 462, 481, 515, 527, 535, 541, 645, 646, 650, 663, 668, 675], "q = (1/2, 1/2, 0)": [56, 61, 75, 76, 77, 100, 115, 120, 130, 135, 135, 151, 176, 201, 202, 211, 215, 218, 222, 233, 241, 246, 247, 260, 263, 269, 281, 293, 319, 348, 373, 398, 406, 460, 475, 516, 532, 533, 541, 650, 652, 655, 660, 666, 666], "q = (0, 1/2, 0)": [58, 61, 65, 66, 85, 87, 117, 124, 127, 138, 156, 156, 184, 192, 198, 207, 220, 223, 227, 231, 237, 237, 248, 252, 263, 271, 284, 301, 315, 344, 372, 398, 405, 464, 472, 518, 530, 532, 539, 642, 653, 655, 658, 666, 676], "q = (1/2, 0, 1/2)": [61, 65, 66, 78, 83, 90, 117, 126, 126, 136, 136, 152, 175, 194, 200, 214, 219, 222, 226, 228, 239, 244, 248, 252, 269, 279, 279, 303, 312, 352, 380, 389, 405, 461, 480, 514, 528, 535, 542, 645, 647, 649, 662, 669, 675], "q = (1/2, 1/2, 1/2)": [62, 67, 71, 73, 88, 94, 118, 119, 130, 133, 136, 149, 173, 198, 204, 211, 215, 225, 228, 232, 233, 246, 248, 248, 270, 271, 281, 294, 318, 350, 373, 398, 407, 461, 474, 514, 531, 534, 542, 648, 651, 655, 660, 667, 669]}, "dispersion_cm-1": {"(ζ, 0, 0)": {"ζ = 0": [0, 0, 0, 70, 75, 94, 108, 124, 133, 139, 145, 179, 184, 206, 212, 215, 219, 230, 230, 234, 239, 250, 253, 254, 259, 261, 267, 287, 325, 352, 375, 388, 404, 462, 471, 524, 528, 534, 536, 646, 647, 652, 657, 659, 679], "ζ = 1/4*": [33, 38, 54, 71, 80, 90, 118, 124, 129, 138, 141, 162, 192, 195, 204, 211, 216, 221, 226, 233, 243, 244, 251, 254, 267, 272, 275, 299, 320, 349, 376, 387, 405, 464, 475, 518, 528, 535, 539, 644, 649, 650, 660, 663, 677], "ζ = 1/2": [55, 63, 72, 79, 80, 84, 123, 127, 132, 134, 135, 149, 176, 192, 201, 211, 217, 222, 223, 230, 236, 249, 251, 259, 270, 276, 277, 301, 311, 352, 379, 389, 406, 462, 481, 515, 527, 535, 541, 645, 646, 650, 663, 668, 675]}, "(0, ζ, 0)": {"ζ = 0": [0, 0, 0, 70, 75, 94, 108, 124, 133, 139, 145, 179, 184, 206, 212, 215, 219, 230, 230, 234, 239, 250, 253, 254, 259, 261, 267, 287, 325, 352, 375, 388, 404, 462, 471, 524, 528, 534, 536, 646, 647, 652, 657, 659, 679], "ζ = 1/4*": [34, 37, 59, 70, 76, 88, 117, 126, 134, 139, 140, 170, 185, 194, 201, 214, 224, 224, 228, 235, 238, 242, 245, 252, 267, 269, 276, 294, 322, 347, 373, 393, 404, 464, 472, 520, 529, 533, 537, 644, 650, 655, 658, 661, 678], "ζ = 1/2": [58, 61, 65, 66, 85, 87, 117, 124, 127, 138, 156, 156, 184, 192, 198, 207, 220, 223, 227, 231, 237, 237, 248, 252, 263, 271, 284, 301, 315, 344, 372, 398, 405, 464, 472, 518, 530, 532, 539, 642, 653, 655, 658, 666, 676]}, "(0, 0, ζ)": {"ζ = 0": [0, 0, 0, 70, 75, 94, 108, 124, 133, 139, 145, 179, 184, 206, 212, 215, 219, 230, 230, 234, 239, 250, 253, 254, 259, 261, 267, 287, 325, 352, 375, 388, 404, 462, 471, 524, 528, 534, 536, 646, 647, 652, 657, 659, 679], "ζ = 1/4*": [18, 19, 30, 66, 69, 86, 116, 127, 134, 138, 145, 180, 180, 206, 214, 215, 219, 224, 229, 236, 240, 245, 249, 257, 260, 266, 267, 287, 324, 352, 375, 388, 404, 460, 471, 523, 529, 534, 536, 646, 648, 651, 656, 659, 679], "ζ = 1/2": [27, 30, 48, 60, 62, 75, 122, 132, 134, 136, 144, 175, 181, 206, 215, 218, 220, 222, 225, 232, 243, 244, 246, 256, 264, 267, 268, 287, 323, 352, 375, 388, 404, 459, 472, 523, 530, 535, 537, 646, 648, 650, 656, 660, 679]}}, "density_of_states": {"bin_width_cm-1": 40, "percent_of_modes": [1, 9, 5, 11, 5, 15, 13, 4, 3, 4, 2, 4, 2, 7, 0, 0, 13]}, "mean_frequency_cm-1": 308, "mean_frequency_by_element_cm-1": {"Cu": 240, "Pt": 194, "F": 332}, "debye_temperature_of_the_mean_frequency_K": 590, "widest_gap_cm-1": 100, "branch_groups": [{"branches": 6, "range_cm-1": [0, 100], "kinetic_energy_percent": {"Pt": 60, "F": 36}}, {"branches": 22, "range_cm-1": [108, 305], "kinetic_energy_percent": {"F": 85}}, {"branches": 1, "range_cm-1": [311, 325], "kinetic_energy_percent": {"F": 96}}, {"branches": 1, "range_cm-1": [343, 352], "kinetic_energy_percent": {"F": 92}}, {"branches": 3, "range_cm-1": [372, 407], "kinetic_energy_percent": {"F": 73, "Cu": 24}}, {"branches": 2, "range_cm-1": [459, 481], "kinetic_energy_percent": {"F": 93}}, {"branches": 4, "range_cm-1": [513, 542], "kinetic_energy_percent": {"F": 94}}, {"branches": 6, "range_cm-1": [642, 679], "kinetic_energy_percent": {"F": 89, "Pt": 11}}], "zero_point_energy_meV_per_atom": 57.2, "vibrational_free_energy_meV_per_atom": {"50 K": 57, "100 K": 55, "200 K": 42, "298 K": 22, "600 K": -78, "1000 K": -267}, "vibrational_entropy_J_per_K_mol_atoms": {"50 K": 2.2, "100 K": 6.9, "200 K": 16.1, "298 K": 23.5, "600 K": 39.0, "1000 K": 51.2}, "isochoric_heat_capacity_J_per_K_mol_atoms": {"50 K": 4.1, "100 K": 9.8, "200 K": 16.8, "298 K": 20.2, "600 K": 23.5, "1000 K": 24.4}, "isochoric_specific_heat_at_298_K_J_per_g_K": 0.444, "mean_on_site_force_constant_N_per_m": {"Cu": 263, "Pt": 891, "F": 162}, "rms_displacement_along_one_axis_at_298_K_Å": {"Cu": 0.088, "Pt": 0.088, "F": 0.121}, "rms_displacement_along_one_axis_at_0_K_Å": {"Cu": 0.039, "Pt": 0.031, "F": 0.063}, "rms_displacement_by_axis_at_298_K_Å": {"Cu": {"a": 0.089, "b": 0.083, "c": 0.091}, "Pt": {"a": 0.091, "b": 0.086, "c": 0.088}, "F": {"a": 0.121, "b": 0.119, "c": 0.119}}}, "ground_state": {"method": "r²SCAN+rVV10", "program": "dft", "energy_above_hull_meV_per_atom": 0, "magnetic_order": "ferromagnetic"}, "notes_on_the_results": {"notes": ["The zone's boundary is listed only where a wave doubles the cell. The softest mode there has 57% of its kinetic energy on Pt, 32% on F and 11% on Cu.", "The displacements are rough, since they rest on long waves that slide layers, chains or molecules past one another.", "It's calculated as a metal, without LO–TO splitting, so if the real crystal has a gap, the top of each band of modes may be too low.", "The forces are those of its calculated ferromagnetic order at 0 K."]}, "run_times": {"this_property": ["r²SCAN+rVV10 single point, 242 runs (spin-polarised): from 26 s (15 atoms, 256 k-points) to 3.6 min (30 atoms, 320 k-points) on 16 vCPUs, summing to 5.6 h.", "phonopy, phonon spectrum and thermal properties from given force constants (15 atoms): 2 s on 4 vCPUs (Intel Xeon).", "phonopy, phonon density of states from given force constants (15 atoms): 2 s on 4 vCPUs (Intel Xeon).", "phonopy, phonon dispersion from given force constants (15 atoms): 1 s on 4 vCPUs (Intel Xeon).", "Together these used 89 vCPU-hours."]}}